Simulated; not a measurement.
{"film": "amorphous InGaZnO₄ of low density (5.24 g/cm³)", "defect": "one F in place of an O", "series": "F atoms in place of O in amorphous InGaZnO₄ of low density (5.24 g/cm³), from site to site", "method": "Plane-wave PAW DFT in our DFT code, at the one k-point (¼, ¼, ¼) and at the film's own fixed lattice. r²SCAN found the structures, with the middle of a smooth cutoff at 330 eV in the searches and then at 540 eV. HSE06, DD-PBE0 and HISS are single points at those structures, at 510 eV. DD-PBE0 has 1/ε∞ = 0.307 of exact exchange, by the film's calculated ε∞, and HISS is a double range-separated hybrid. An even number of electrons was relaxed without spin, and then tested for a lower magnetic state in r²SCAN, but not in the hybrids. \"HSE06, relaxed\" is no single point, but has each structure converged again in HSE06. At each charge DFT relaxed starting structures about the site. Where a first round of those gave a form of the wanted sort, with an even number of electrons, a learned potential proposed more. The lowest form of that sort was taken, which needn't be the lowest in the cell. Where hops were searched, it then settled, step by step, into any lower minimum that it reaches with its charge kept, either over less than 0.2 eV or, if that minimum is no hop away, by a way no higher than its lowest hop. The film wasn't annealed about it. At +1 it's the ion F⁻ at the chosen O's site, or within 2.5 Å of it. At −1, r²SCAN searched for a form that traps two further electrons on metals, of which one lies within 4.2 Å of that site or of the ion. Where there is none, or the level (+1/−1) lies over the conduction edge, it's a shallow donor as far as this search shows, and any such trap is at most metastable. Its starts had the ion at or beside its site, so that form and level are for an ion that has had no time to diffuse away. Parting into a neutral vacancy and a distant ion is often lower, and is estimated apart, where both were calculated. That adds the vacancy's formation energy to that of the added ion that is its cell's lowest in r²SCAN, with no interaction or barrier. Charge 0 wasn't searched, since all three traps of one electron that we tested gave it to the band in a larger cell. A hop moves the defect by over 1.5 Å, or changes which anions are bonded to each other. It keeps its charge all the way, and in r²SCAN has a barrier back of at least 0.15 eV. Ways on which the charge leaves for a band weren't aimed at, and don't count. A move of under 2.5 Å counts only if the ion both loses a metal and gains one. Changing places with an O was hardly searched. A hop may only cross the void that it's in, and leaving that can take several times as much, so the lowest doesn't show how mobile it is. Its hops were aimed at places between the film's atoms. Most leave its own site vacant, though an O may move in. Those by way of a second vacancy, which may be far lower, weren't searched. A hop's barrier is r²SCAN's highest saddle over the start, with no zero-point energy or correction for images. Where it has several, those within 0.1 eV of that one were tested too, and some lower ones, as where its prefactor is large. Its rate adds the waiting time over any of them that lengthens the wait by a quarter or more in some method. An untested one may still be the slowest. A rate is along that one way, and counts no time in any minimum but the start. A hop's end may fall further. A single hop may be undone, so these aren't the activation energies of diffusion. Climbing-image nudged elastic bands (NEBs) ran towards the likeliest neighbouring minima. A saddle was sought at each hump, and any that converged was relaxed down both sides, until saddles, or NEBs with no hump, joined the two ends, or a few rounds had run. The lowest hops found are given, with each sort of end in turn. Rates are from harmonic transition-state theory with quantum modes and no thermal expansion, times Skodje and Truhlar's tunnelling factor for a parabolic barrier. A prefactor is one saddle's rate divided by exp(−barrier/kT), so it includes the zero-point energy, which the barrier leaves out. Every method's rate has r²SCAN's prefactor, in which any other mode within 15 cm⁻¹ of zero counts as 15. The modes are the whole cell's, at the lower cutoff. Structures and charges are r²SCAN's. A way that was still unjoined after a few rounds of NEBs was dropped, unless those put it under every joined hop, in which case more were run. In, Ga and Zn count as bonded to O, F or N within 2.65, 2.35 and 2.5 Å, and to Cl within 0.35 more. Two anions are bonded within 2.1 Å, or 2.3 with Cl. A metal's count of O leaves out an added O₂. Its bond to O is broken or made if it passes that length by 0.15 Å on both sides.", "film's_making": "The film is modelled by 8 cubic, periodic and stoichiometric cells of 168 atoms, with no surface and no hydrogen of their own. A learned potential cooled each from a melt, at 10 K/ps from 1,900 to 700 K, in a swollen box that it then released, which left it less dense, with wider voids. r²SCAN relaxed the cells to zero pressure, though a cube keeps a shear stress of about 1 GPa, and aged them: it put a vacancy (neutral, and +2) or a proton at each O, or a hydride beside each metal atom, relaxed, undid that and relaxed again, and kept any form that was over 0.04 eV lower with no O–O or metal–metal bond. A wider search can still find lower ones. A sputtered or ALD film isn't made so, and its structure may differ.", "known_errors": "At 14 sites of seven such defects in two compositions, r²SCAN's search was repeated with about twice the starts and paths. Two, of F and Cl in an O's place, found lower starts and hadn't ended. Of the others' 14 lowest barriers, eight stayed within 0.05 eV, and six fell, by 3 to 23%, so a lower hop is often missed. Converged again in cells four times as large, in r²SCAN at the lower cutoff, 13 barriers moved by 0.06 eV (root mean square; 4% of their mean), and one of them by about 20%. Another, which moves 26 atoms, didn't converge there. At the same structures, 94 r²SCAN barriers, none of them O₂'s, differed in VASP by 0.05 eV (root mean square; 4% of their mean), and the oxide ion's by 9%. Against the RPA at the same structures, 131 barriers of F, Cl, N₂ and the oxide ion differed by 8% in r²SCAN, 4% in HSE06, 5% in DD-PBE0 and 14% in HISS (root mean squares, over their mean of 1.3 eV). These defects' prefactors weren't tested, and nor was the harmonic approximation.", "lab_check": "We know of no measured barrier or rate that is surely this defect's, so these values are unchecked.", "cell": {"atoms": "In24 Ga24 Zn24 O96", "side_Å": 13.43, "film's_density_g/cm³": 5.24}, "site": "cell 7, site 77 (InGaZn), an O that was chosen at random, apart from its cell's others", "charges": [{"charge": "+1", "start": {"it_is": "a fluoride ion", "its_anions": [{"atom": "F", "its_metals_(and_how_many_O_each_has)": "Ga at 1.90 Å (3 O), In at 2.30 Å (4 O), Zn at 2.35 Å (3 O)", "Bader_charge_e": -0.79}]}, "search": "18 relaxations at neighbouring places, 11 NEBs and 11 saddles, some of which may be the same", "hops": [{"hop": "F moves to another place", "its_move_Å": 3.78, "its_metals": {"kept": "none", "lost": "InGaZn", "gained": "GaZn"}, "from_its_site_at_the_start_and_the_end_Å": [0.2, 3.9], "an_O_ends_within_1_Å_of_where_it_was": false, "saddles_on_the_way": 3, "film's_change": {"furthest_move": "F by 3.78 Å", "move_over_0.5_Å": "1 F, 3 O, 2 Zn and 1 In", "bonds_broken": "3 Zn–O", "bonds_made": "2 In–O and 1 Zn–O"}, "saddle": {"its_unstable_mode_moves_most": "F", "its_anions": [{"atom": "F", "its_metals_(and_how_many_O_each_has)": "Zn at 1.89 Å (3 O)", "Bader_charge_e": -0.8}], "atoms_within_3.5_Å_of_the_moving_F_xyz": "F 0.00 0.00 0.00; Zn -1.45 0.95 -0.74; O 1.71 -0.25 2.00; O 1.65 -2.23 -0.49; O -2.80 -0.37 -0.10; O -0.99 2.69 0.17; Ga 0.33 -1.16 2.61; Zn 1.85 1.76 1.47; O -0.69 -2.39 1.66; Ga 1.44 -1.56 -2.21; Ga 2.62 -1.37 0.81; Zn -2.40 -1.59 1.22; O -0.29 -1.68 -2.77; Zn -0.03 -3.34 0.11; O 2.51 2.23 -0.22", "imaginary_wavenumber_cm⁻¹": 94}, "end": {"it_is": "a fluoride ion", "its_anions": [{"atom": "F", "its_metals_(and_how_many_O_each_has)": "Zn at 1.96 Å (3 O), Ga at 1.98 Å (4 O)", "Bader_charge_e": -0.79}]}, "end_over_the_start_eV": {"r²SCAN": 1.48, "HSE06": 1.59, "DD-PBE0": 1.66, "HISS": 1.83, "HSE06, relaxed": 1.56}, "barrier_eV": {"r²SCAN": 1.86, "HSE06": 1.93, "DD-PBE0": 1.98, "HISS": 2.11, "HSE06, relaxed": 1.91}, "barrier's_range_across_methods": {"eV": 0.25, "percent_of_their_mean": 13}, "zero-point_change_eV": -0.03, "rates": {"100 °C": {"prefactor_THz": 250.0, "log10_of_the_rate_per_second": {"r²SCAN": -10.7, "HSE06": -11.6, "DD-PBE0": -12.3, "HISS": -14.1, "HSE06, relaxed": -11.4}, "range_in_decades": 3.4}, "250 °C": {"prefactor_THz": 230.0, "log10_of_the_rate_per_second": {"r²SCAN": -3.5, "HSE06": -4.2, "DD-PBE0": -4.7, "HISS": -6.0, "HSE06, relaxed": -4.0}, "range_in_decades": 2.4}, "400 °C": {"prefactor_THz": 220.0, "log10_of_the_rate_per_second": {"r²SCAN": 0.4, "HSE06": -0.1, "DD-PBE0": -0.5, "HISS": -1.5, "HSE06, relaxed": 0.1}, "range_in_decades": 1.9}}}], "barriers_of_the_other_hops_that_were_found,_in_r²SCAN_at_the_lower_cutoff_eV": [2.16, 2.55, 2.68, 2.72, 3.09]}], "note_on_the_runs": "A run of rough relaxations has up to four, with the time of all and the steps of the longest.", "run_times": ["rough r²SCAN relaxations of a search, in our DFT code, 5 runs (168 atoms): 734 to 1,013 s each on 4 vCPUs (AMD EPYC, Intel Xeon).", "rough r²SCAN bands, with their saddles and descents, in our DFT code, 11 runs (168 atoms): 243 to 2,229 s each on 4 vCPUs (AMD EPYC, AMD EPYC 9755, Intel Xeon).", "r²SCAN saddle search and single point, in our DFT code (168 atoms): 293 s on 8 vCPUs (Intel Xeon).", "single points in HSE06, DD-PBE0, HISS, with the search for lower states, in our DFT code, 2 runs (168 atoms): 44 to 62 s each on one H100.", "HSE06 saddle search and single point, in our DFT code (168 atoms): 46 s on one H100.", "r²SCAN relaxation and single point, in our DFT code (168 atoms): 209 s on 8 vCPUs (AMD EPYC).", "HSE06 relaxation and single point, in our DFT code (168 atoms): 33 s on one H100.", "the whole cell's rough r²SCAN force constants, by finite differences, in our DFT code, 2 runs (168 atoms): 215 to 219 s each on one H100."]}